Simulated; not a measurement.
{"property": "segregation of a dopant, solute or vacancy to a planar fault", "host": "CdTe", "host_structure": "zinc-blende", "fault": "intrinsic stacking fault on (1 1 1)", "guest": "Be on a site of Cd, neutral", "series": ["Guests on sites of Cd at the intrinsic stacking fault on (1 1 1) in zinc-blende CdTe"], "definition": "A segregation energy is that of the cell with the guest at a site, less that with it at the reference, 8.1 Å from the fault's middle. A negative one means that the fault binds the guest. The record is for this charge alone, which needn't be the stable one.", "method": "r²SCAN, with plane waves and PAW, in a fixed periodic cell of 120 sites, in which the faults lie 19 Å apart and the guest 16.1 Å from its images. The learned potential PET-MAD, which knows no charge, relaxed 20 starts, with the guest or its neighbours pushed off each site. r²SCAN relaxed every atom, from each ideal site, shaken and without symmetry. The plane waves faded out smoothly about a cutoff of 390 eV, with Gaussian smearing of 0.01 eV, and energies are taken to zero width. The k-mesh was 2×2×1, shifted off Γ. The DFT code's search for lower electronic states ran on each final structure, and included magnetic ones. HSE06 and PBEsol repeated the main sites as single points on r²SCAN's structures, at 300 and 300 eV. The structures were scaled by 0.990 for PBEsol, which brings the pure host to that functional's own volume. There is no spin–orbit coupling, and no vibration or temperature. Neighbours are listed out to 3.46 Å, or to 1.22 times the nearest one's distance if that is more.", "known_errors": "No segregation energy has been checked against a measurement. Wider or longer cells moved ten guests' energies by 0.003 eV (3%) on average, and at most by 0.019. A search with about three times the starts, and harder shakes, changed one of 32 cases drawn at random by over 0.01 eV: an interstitial H, by 0.08. None of those guests had a lone pair.", "segregation_energy_on_the_site_nearest_the_fault's_middle_eV": {"r2SCAN": 0.021, "HSE06": 0.019, "PBEsol": 0.018}, "agreement": "The methods agree on the sign. They span 0.003, or 16% of their mean size.", "lowest_site_near_the_fault": {"height_ang": 4.27, "segregation_energy_eV": {"r2SCAN": 0.002, "HSE06": 0.0, "PBEsol": 0.0}}, "sites": [{"height_ang": 0.48, "segregation_energy_eV": {"r2SCAN": 0.021, "HSE06": 0.019, "PBEsol": 0.018}, "r2SCAN": {"without_the_guest": {"stacking": "hexagonal", "neighbours_ang": "4 Te at 2.842", "bader_charge_e": 0.63}, "neighbours_ang": "3 Te at 2.522, 1 Te at 2.533", "move_off_the_site_ang": 0.01, "bader_charge_e": 1.56, "gap_on_a_mesh_that_misses_the_band_edges_eV": 2.14}}, {"height_ang": -3.32, "segregation_energy_eV": {"r2SCAN": 0.025, "HSE06": 0.024, "PBEsol": 0.024}, "r2SCAN": {"without_the_guest": {"stacking": "hexagonal", "neighbours_ang": "4 Te at 2.842", "bader_charge_e": 0.62}, "neighbours_ang": "3 Te at 2.522, 1 Te at 2.536", "move_off_the_site_ang": 0.0, "bader_charge_e": 1.56, "gap_on_a_mesh_that_misses_the_band_edges_eV": 2.13}}, {"height_ang": 4.27, "segregation_energy_eV": {"r2SCAN": 0.002, "HSE06": 0.0, "PBEsol": 0.0}, "r2SCAN": {"without_the_guest": {"stacking": "cubic", "neighbours_ang": "4 Te at 2.840", "bader_charge_e": 0.62}, "neighbours_ang": "4 Te at 2.521", "move_off_the_site_ang": 0.01, "bader_charge_e": 1.56, "gap_on_a_mesh_that_misses_the_band_edges_eV": 2.13}}, {"height_ang": -7.11, "segregation_energy_eV": {"r2SCAN": 0.007}, "r2SCAN": {"without_the_guest": {"stacking": "cubic", "neighbours_ang": "4 Te at 2.839", "bader_charge_e": 0.62}, "neighbours_ang": "4 Te at 2.522", "move_off_the_site_ang": 0.0, "bader_charge_e": 1.56, "gap_on_a_mesh_that_misses_the_band_edges_eV": 2.12}}, {"height_ang": 8.05, "role": "the reference", "stands_at_eV": 0.0, "r2SCAN": {"without_the_guest": {"stacking": "cubic", "neighbours_ang": "4 Te at 2.839", "bader_charge_e": 0.62}, "neighbours_ang": "2 Te at 2.520, 2 Te at 2.523", "move_off_the_site_ang": 0.0, "bader_charge_e": 1.56, "gap_on_a_mesh_that_misses_the_band_edges_eV": 2.12}}], "change_in_the_fault's_energy_for_each_percent_of_those_sites_mJ_per_m2": {"about": "It's an estimate for dilute guests spread at random, with no segregation. One part sums the energies on the 3 atomic planes of Cd nearest the fault, and is uncertain by about 0.2, from the reference alone. The other is from the fault's own stress, as each per cent changes the lattice by −0.144%, taken as alike along all axes.", "r2SCAN": 0.2, "its_parts": {"from_the_sites": 0.4, "from_the_lattice": -0.2}}, "relaxation_volume_at_the_reference_from_the_cell's_pressure_r2SCAN_ang3": -30.4, "clean_fault_r2SCAN": {"energy_mJ_per_m2": 9.3, "expansion_along_the_normal_ang": 0.017, "volume_for_each_site_ang3": 35.28}, "perfect_crystal_r2SCAN": {"space_group": "F-43m (216)", "unstrained_cell_to_which_the_indices_refer": {"a_ang": 6.558, "b_ang": 6.558, "c_ang": 6.558, "alpha": 90.0, "beta": 90.0, "gamma": 90.0}, "bulk_modulus_at_fixed_shape_and_sites_GPa": 40, "unstrained_gap_eV": 1.17}, "structures_r2SCAN": {"about": "The atoms are those nearest the guest, in Å from it, with z along the fault's normal.", "cell_ang": [[13.911, -8.031, 0.0], [0.0, 16.063, 0.0], [0.0, 0.0, 18.946]], "at_a_height_of_0.48_ang": ["Be 0.000 0.000 0.000", "Te -2.059 -1.190 -0.837", "Te 0.001 2.378 -0.837", "Te 2.061 -1.190 -0.838", "Te 0.001 0.000 2.533", "Cd -2.263 -1.307 -3.697", "Cd 0.001 2.615 -3.696", "Cd 2.268 -1.308 -3.697", "Cd 2.279 3.919 0.008", "Cd -2.255 -3.933 0.008", "Cd -4.533 0.011 0.007", "Cd -2.276 3.920 0.007", "Cd 4.535 0.010 0.006", "Cd 2.259 -3.932 0.005", "Cd -2.260 -1.305 3.715", "Cd 0.000 2.610 3.715", "Cd 2.263 -1.306 3.713", "Te 0.002 0.000 -4.782"], "at_the_reference": ["Be 0.000 0.000 0.000", "Te 0.000 0.000 2.518", "Te 2.061 1.190 -0.836", "Te 0.000 -2.380 -0.836", "Te -2.061 1.190 -0.836", "Cd 2.262 1.305 -3.693", "Cd -2.261 1.305 -3.693", "Cd 0.000 -2.613 -3.693", "Cd -2.263 -1.306 3.694", "Cd 2.264 -1.306 3.694", "Cd 0.000 2.614 3.693", "Cd 2.267 3.930 -0.003", "Cd 4.537 -0.003 -0.002", "Cd -4.537 -0.002 -0.003", "Cd -2.267 3.930 -0.003", "Cd -2.270 -3.929 -0.003", "Cd 2.269 -3.930 -0.003"]}, "run_times": ["r²SCAN relaxation of the perfect crystal, in the DFT code (2 atoms): 9 s on 8 vCPUs (AMD EPYC).", "r²SCAN relaxation of a fault, with single points of it and of the perfect crystal, in the DFT code (10 atoms): 30 s on 16 vCPUs (AMD EPYC).", "a search of a guest's sites and forms on the learned potential PET-MAD (120 atoms): 42 s on 16 vCPUs (Intel Xeon).", "r²SCAN runs of the wide cell without a guest, in the DFT code, 2 runs (120 atoms): 52 to 125 s each on 16 vCPUs (AMD EPYC, AMD EPYC 9755).", "r²SCAN relaxation and single point of a guest at one site, in the DFT code, 5 runs (120 atoms): 337 to 981 s each on 16 vCPUs (AMD EPYC, Intel Xeon).", "HSE06 single points on r²SCAN's structures, in the DFT code (120 atoms): 79 s on one H100.", "PBEsol search for the perfect crystal's volume, in the DFT code (2 atoms): 4 s on 8 vCPUs (AMD EPYC).", "PBEsol single points on r²SCAN's structures, in the DFT code, 4 runs (120 atoms): 125 to 236 s each on 16 vCPUs (AMD EPYC 9755, Intel Xeon 6975P-C)."]}